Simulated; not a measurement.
{"formula": "Sc3Sn5", "space_group": "Fddd", "property": "orbital make-up of the electronic states", "method": {"name": "r²SCAN, with Löwdin's projections of the states", "program": "our DFT code", "known_error": "In our tests on 61 crystals, our DFT code and VASP agreed within 0.05 eV on a centre and 1 point on a share nine times in ten, but another choice of orbitals often changes a share by 10 to 60% of itself, and typically moves a centre by 0.1 eV, or by 0.3 for an early metal's d and 0.7 for a metal's p."}, "notes": ["Our DFT code projects the states on free atoms' orbitals, made orthogonal by Löwdin's method, and our own script averages over energy, so counts and shares are approximate.", "A shell's centre is the mean energy of the middle 80% of its filled states, over all its element's atoms, and its marks are the means around their 10% and 90% points. Its count includes its share of the bonds, so a formally empty shell has one too.", "Energies are from the Fermi level, and states are counted down to −17 eV. A shell may have gaps between its marks, so its centre is a mean and needn't be a level. Weight in a distant band can pull a mark far out, and the centre too.", "Densities of states are of both spins, and are converged to about 5%, except beside narrow peaks and in dips. Those at the Fermi level are averaged over about 0.1 eV, so beside a steep edge they take in its tail.", "The rest of the states lies in shells that aren't named, such as most elements' outer s, or in no orbital, as between the atoms. Most metals' empty p shells aren't projected on, so their neighbours' counts and shares take in part of that weight.", "The d shell of Sc is wide enough to take in part of the neighbours' states, so its weight in the filled states and at the Fermi level can be too high.", "These states are calculated without spin–orbit coupling, which would split Sn 5p."], "structure": {"origin_choice": 2, "cell": {"a": 5.905, "b": 15.385, "c": 17.345}, "sites": [["Sc", "8a", 0.125, 0.125, 0.125], ["Sc", "16g", 0.125, 0.125, 0.453], ["Sn", "8b", 0.125, 0.125, 0.625], ["Sn", "32h", 0.0774, 0.0315, 0.2995]], "relaxed_in": "r²SCAN", "starting_structure": "a guess, made by putting other elements into a known structure and scaling its cell"}, "values": {"filled_shells": {"Sc 3d": {"electrons_per_atom": 1.9, "centre_eV": -1.72, "lower_mark_eV": -5.6, "upper_mark_eV": -0.3}, "Sn 5s": {"electrons_per_atom": 1.4, "centre_eV": -7.67, "lower_mark_eV": -10.2, "upper_mark_eV": -2.9}, "Sn 5p": {"electrons_per_atom": 2.9, "centre_eV": -3.15, "lower_mark_eV": -7.5, "upper_mark_eV": -1.0}}, "states_at_the_fermi_level_per_eV_per_atom": 0.45, "mean_states_per_eV_per_atom_in_ranges_from_the_fermi_level": {"−1.5 to 0 eV": 0.52, "−0.3 to 0 eV": 0.38, "0 to 0.3 eV": 0.46, "0 to 1.5 eV": 0.75}, "shares_at_the_fermi_level_percent": {"Sc 3d": 58, "Sn 5p": 30, "Sn 5s": 7, "the rest": 4}, "states_at_the_fermi_level_per_eV_per_atom_of_its_element": {"Sc 3d": 0.7, "Sn 5s": 0.053, "Sn 5p": 0.22}}, "ground_state": {"method": "r²SCAN", "program": "our DFT code", "energy_above_hull_meV_per_atom": 144, "magnetic_order": "none"}, "notes_on_the_results": {"notes": ["Within 1.5 eV of the Fermi level the density of states, per eV and atom and averaged over about 0.1 eV, is highest (1.42) at the upper end of that range. Within 1.5 eV of the Fermi level it is lowest (0.35) at +0.35 eV.", "The remaining notes are on the crystal's structure and ground state.", "The crystal's relaxation began in space group Fdd2 with 16 atoms in the primitive cell, and ended within 0.03 Å of the higher symmetry of space group Fddd."]}, "run_times": {"this_property": ["Our DFT code, r²SCAN single point with density of states (16 atoms, 7×7×7 k-mesh, 13×13×13 k-mesh for the density of states): 6.1 min on 16 vCPUs (Intel Xeon)."]}}